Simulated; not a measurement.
{"formula": "PtP2O6", "space_group": "Pmna", "property": "lattice thermal conductivity", "of": {"temperature_K": 300}, "method": {"name": "the phonons' Boltzmann equation with three-phonon, four-phonon and isotope scattering, and wave-like tunnelling between branches, on forces from r²SCAN", "program": "The DFT code, phono3py 4.13 and FourPhonon 1.3, with our own scripts for the force constants", "known_error": "In our test of r²SCAN near 300 K on 44 crystals that are bonded in three dimensions, it lay typically 13% above single crystals' measured values and 50% above polycrystals', and one in ten was off by a factor of 2."}, "notes": ["The conductivity is a mean over directions, for the perfect lattice as it is at 0 K, whether or not that survives to this temperature.", "The force constants were fitted to the forces in 78 randomly displaced supercells, with Born charges found by perturbation theory with r²SCAN.", "The strongest bonds set the cubic forces' share, which says little of a loosely held atom.", "The carriers' medians are weighted by the heat that each mode carries, and that of the free path needn't be the product of the other two. These medians follow whichever modes still carry the heat, so more scattering can raise them.", "Branches are counted from the lowest at each wavevector.", "The phonons' mesh has 363 wavevectors, and a listed mode's share of the heat is that of all its equivalent wavevectors together. The modes nearest Γ also stand for the longer waves that the mesh misses, so their shares, and those of the lowest frequencies, depend on the mesh.", "Tunnelling between branches is in the conductivity, and is left out of the shares of the heat and of the medians.", "The grains' walls are taken to scatter every phonon. The values by axis within one grain include tunnelling.", "The crystal is taken as perfectly ordered, and any mixing of its elements on one kind of site, as in a solid solution, would usually lower the conductivity, and greatly if their masses differ widely.", "An element's sites are numbered in the order in which the structure lists them.", "Wavevectors q are in the reciprocal axes of the conventional cell.", "The values leave out spin–orbit coupling.", "The remaining notes are on the crystal's structure and ground state.", "In our tests on compounds of Rh, Ir, Pd, Pt or Au with oxygen or a halogen, the gap in r²SCAN was typically 30 to 50% narrower than HSE06's, which may itself be too wide.", "With spin–orbit coupling a gap in r²SCAN is usually too narrow, so it needn't be nearer the real one than the gap without."], "caution": "Some of these results are doubtful; see the notes after them.", "values": {"conductivity_W_per_m_K": 19, "conductivity_by_axis_W_per_m_K": {"a": 15, "b": 28, "c": 15}, "isotopically_pure_conductivity_W_per_m_K": 19, "conductivity_in_100_nm_grains_W_per_m_K": 10, "conductivity_by_axis_within_one_100_nm_grain_W_per_m_K": {"a": 7.2, "b": 15, "c": 8.1}, "frequency_below_which_heat_is_carried_in_100_nm_grains_cm-1": {"50%": 85, "90%": 205}, "percent_of_heat_by_the_lowest_three_branches_in_100_nm_grains": 38, "lattice_thermal_diffusivity_mm2_per_s": 10, "isochoric_heat_capacity_MJ_per_m3_K": 1.88, "heat_carriers": {"median_free_path_nm": 78, "median_speed_km_per_s": 2.6, "median_lifetime_ps": 31, "percent_of_heat_capacity_that_carries_half_the_heat": 2.6}, "frequency_below_which_heat_is_carried_cm-1": {"50%": 64, "90%": 170}, "percent_of_heat_by_frequency_cm-1": {"0 to 25": 10, "25 to 50": 23, "50 to 75": 26, "75 to 100": 15, "100 to 125": 7, "125 to 150": 5, "150 to 175": 4, "175 to 200": 3, "200 to 225": 2, "over 225": 4}, "percent_of_heat_by_branch": {"1": 18, "2": 18, "3": 18, "4": 10, "5": 10, "6": 3, "7 to 54": 23}, "modes_that_carry_the_most_heat": [{"branch": 4, "at": "q = (1/3, 0, 0)", "equivalent_wavevectors": 2, "frequency_cm-1": 51, "speed_km_per_s": 5.6, "lifetime_ps": 71, "percent_of_heat": 2.6}, {"branch": 3, "at": "q = (1/3, 0, 1/11)", "equivalent_wavevectors": 4, "frequency_cm-1": 53, "speed_km_per_s": 5.0, "lifetime_ps": 59, "percent_of_heat": 2.6}, {"branch": 3, "at": "q = (0, 1/11, 0)", "equivalent_wavevectors": 2, "frequency_cm-1": 25, "speed_km_per_s": 3.9, "lifetime_ps": 220, "percent_of_heat": 2.4}, {"branch": 1, "at": "q = (1/3, 1/11, 1/11)", "equivalent_wavevectors": 8, "frequency_cm-1": 30, "speed_km_per_s": 2.4, "lifetime_ps": 100, "percent_of_heat": 1.7}, {"branch": 1, "at": "q = (0, 1/11, 1/11)", "equivalent_wavevectors": 4, "frequency_cm-1": 22, "speed_km_per_s": 3.0, "lifetime_ps": 130, "percent_of_heat": 1.7}, {"branch": 2, "at": "q = (1/3, 1/11, 1/11)", "equivalent_wavevectors": 8, "frequency_cm-1": 34, "speed_km_per_s": 2.6, "lifetime_ps": 81, "percent_of_heat": 1.6}, {"branch": 3, "at": "q = (0, 1/11, 1/11)", "equivalent_wavevectors": 4, "frequency_cm-1": 30, "speed_km_per_s": 3.0, "lifetime_ps": 130, "percent_of_heat": 1.6}, {"branch": 2, "at": "q = (0, 1/11, 1/11)", "equivalent_wavevectors": 4, "frequency_cm-1": 27, "speed_km_per_s": 2.5, "lifetime_ps": 170, "percent_of_heat": 1.6}], "heat_capacity_weighted_anharmonic_linewidth_percent_of_frequency": 0.92, "cubic_forces_at_classical_thermal_displacements_percent_of_harmonic": 13, "four_phonon_percent_of_heat_carrying_phonons_scattering": 12, "tunnelling_percent_of_conductivity": 1}, "structure": {"cell": {"a": 12.47, "b": 4.584, "c": 4.286}, "sites": [["Pt", "2a", 0, 0, 0], ["P", "4f", 0.1723, 0.5, 0], ["O", "4g", 0.25, 0.3531, 0.25], ["O", "8i", 0.114, 0.264, 0.8277]], "relaxed_in": "r²SCAN", "starting_structure": "a guess, made by putting other elements into another crystal's structure, and relaxing or resizing it with learned potentials"}, "ground_state": {"method": "r²SCAN", "program": "dft", "energy_above_hull_meV_per_atom": 0, "magnetic_order": "none"}, "notes_on_the_results": {"notes": ["The conductivity would be 16% higher without four-phonon scattering, and 3% lower in the relaxation-time approximation.", "Our own correction for the longest sound waves, which phono3py's mesh samples poorly, gives 10% of the conductivity.", "By the fitted force constants, the lowest optical mode at Γ is 53 cm⁻¹, moving the atoms mostly along c, with 59% of its kinetic energy on O (33% on O1 and 26% on O2) and 41% on P; and the lowest mode of the waves that double the cell, at q = (1/2, 0, 0), is 21 cm⁻¹, moving the atoms mostly along c, with 43% of its kinetic energy on Pt, 35% on O (22% on O2 and 13% on O1) and 22% on P. Under 40 cm⁻¹ the fit can be off by tens of cm⁻¹, and can hide a weak instability. A mode can be low because its atoms are heavy, so these shares needn't show which atom is held most loosely.", "In its harmonic spectrum, by frozen waves, a mode at Γ or on the zone's boundary is too soft, beside the calculation's noise, to be sure of its frequency or that it's real."]}, "run_times": {"this_property": ["Drawing of randomly displaced supercells: 2 s on 4 vCPUs (AMD EPYC).", "r²SCAN single point, 54 runs: from 7 s (72 atoms, 4 k-points) to 21 s (90 atoms, 2×2×2 k-mesh) on 16 vCPUs (AMD EPYC), summing to 9.3 min.", "r²SCAN single point, 28 runs: from 12 s (54 atoms, 4 k-points) to 22 s (72 atoms, 3 k-points) on 4 vCPUs (AMD EPYC), summing to 7.2 min.", "r²SCAN DFPT permittivity and Born charges with their ground state (18 atoms, 40 k-points, further k-points of its own for the field's response): 14 s on 16 vCPUs (AMD EPYC).", "phono3py and FourPhonon, phonon Boltzmann transport with three-phonon scattering and randomly sampled four-phonon processes, after a fit of force constants to given forces (18 atoms, 363 three-phonon q-points): 4.6 min on 16 vCPUs (AMD EPYC).", "Together these used 4.2 vCPU-hours."]}}